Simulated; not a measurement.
{"series": "Ions by the loss of H from InHₙ(PH3), in the gas", "what_changes": "the number of H ligands, n", "about": "These values are gathered from the members' own records, and the series may have further members that aren't given here. A pair of members is compared in the methods that have both. The methods disagree on it if two put it in opposite orders, each by more than any stated margin, and it's otherwise too close to tell if one is within that margin. Signs are counted likewise. A percentage is null where the mean size is within the margin. Agreement between methods doesn't show that they're right.", "quantities": [{"quantity": "the threshold at 0 K of dissociative attachment, with the electron on what is lost, in eV", "methods_and_checks": ["A threshold is the least energy that an electron has to bring for the parts at rest, with no barrier or resonance calculated, and a negative one means that the step gives out energy. Single points in PySCF, in a triple-zeta basis with diffuse functions (quadruple zeta for CCSD(T)), on ωB97X-D3(BJ) structures, with a shared spin–orbit shift and, unless the value is vertical, zero-point energy. A member may never have been made. Each ion has the lowest form that any start reached. Other isomers weren't searched for, and may lie lower. Thresholds of attachment aren't checked against measurements."], "members": [{"member": "e⁻ + InH2(PH3) → InH(PH3) + H⁻", "ωB97M-V": 0.83, "PBE0-D3(BJ)": 0.97, "r²SCAN-D4": 1.02, "B2GP-PLYP-D3(BJ)": 0.94, "CCSD(T)": 0.81}, {"member": "e⁻ + InH3(PH3) → InH2(PH3) + H⁻", "ωB97M-V": 2.37, "PBE0-D3(BJ)": 2.38, "r²SCAN-D4": 2.29, "B2GP-PLYP-D3(BJ)": 2.52, "CCSD(T)": 2.38}], "agreement": {"margin": 0.05, "all methods": {"on_each_member's_sign": {"agree": 2, "disagree": 0}, "on_each_pair's_order": {"agree": 1, "disagree": 0}}, "PBE0-D3(BJ) against ωB97M-V": {"on_each_member's_sign": {"agree": 2, "disagree": 0}, "on_each_pair's_order": {"agree": 1, "disagree": 0}, "mean_difference": 0.075, "mean_absolute_difference_as_percent_of_the_mean_size": 4.7, "mean_absolute_difference_in_changes_between_members_as_percent_of_their_mean_size": 8.4}, "r²SCAN-D4 against ωB97M-V": {"on_each_member's_sign": {"agree": 2, "disagree": 0}, "on_each_pair's_order": {"agree": 1, "disagree": 0}, "mean_difference": 0.055, "mean_absolute_difference_as_percent_of_the_mean_size": 8.4, "mean_absolute_difference_in_changes_between_members_as_percent_of_their_mean_size": 17.5}, "B2GP-PLYP-D3(BJ) against ωB97M-V": {"on_each_member's_sign": {"agree": 2, "disagree": 0}, "on_each_pair's_order": {"agree": 1, "disagree": 0}, "mean_difference": 0.13, "mean_absolute_difference_as_percent_of_the_mean_size": 8.1, "mean_absolute_difference_in_changes_between_members_as_percent_of_their_mean_size": 2.6}, "CCSD(T) against ωB97M-V": {"on_each_member's_sign": {"agree": 2, "disagree": 0}, "on_each_pair's_order": {"agree": 1, "disagree": 0}, "mean_difference": -0.005, "mean_absolute_difference_as_percent_of_the_mean_size": 0.9, "mean_absolute_difference_in_changes_between_members_as_percent_of_their_mean_size": 1.9}}}]}